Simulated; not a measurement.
{"property": "energy of slip along a plane", "host": "SiC", "host_structure": "4H", "slip": "slip by 1/3[-1 1 0 0] on (0 0 0 1), in the glide set", "condition": "10×10²⁰ free electrons per cm³", "series": ["The slip by 1/3[-1 1 0 0] on (0 0 0 1), in the glide set in 4H-SiC, by free carriers"], "definition": "It's the generalised stacking-fault energy: the excess over the perfect crystal, for each unit of area, as the crystal above a plane slips on that below. Its highest value is the unstable fault energy, and isn't a dislocation's Peierls barrier. On the straight path the atoms and the cell relax only along the normal. No atom relaxes along the vector, and the plane keeps its smallest cell, so a lower route may exist. Where the plane has unlike gaps between its layers of atoms, the curve is for one of them, which the structure shows. The carriers have a uniform background of opposite charge in place of dopants, in the neutral crystal's lattice. The smearing weakens their binding, and a deep level can draw only on the carriers of this short cell.", "method": "r²SCAN, with plane waves and PAW, in a leaning periodic cell of 16 atoms with no vacuum, and one slip plane in its 20 Å. The learned potential PET-MAD mapped 77 shifts, up to 0.6 Å to either side of the straight path, in the unstrained neutral crystal. It found no route over 4% lower, and r²SCAN's top fell by under 2% when it was shaken and freed sideways. The plane waves faded out smoothly about a cutoff of 390 eV, with Gaussian smearing of 0.1 eV, and energies are taken to zero width. It was relaxed on 12×12×1 k-points, and its energy is on 26×26×2. The DFT code's search for lower electronic states ran on each final structure, and included magnetic ones. HSE06, PBEsol and LDA repeated the highest points and the end as single points on r²SCAN's structures, at 390, 390 and 390 eV. The structures were scaled by 1.000 for PBEsol and 0.994 for LDA, which brings the pure host to that functional's own volume. HSE06 took the coarser mesh, and its energies add r²SCAN's change from that to the finer one. There is no spin–orbit coupling, and no vibration or temperature. Neighbours are listed out to 2.30 Å, or to 1.22 times the nearest one's distance if that is more.", "known_errors": "The energy of slip hasn't been checked against measurements. Cells half as long again moved six curves' tops by 0.3% on average. A search on a wider grid, with about four times the points, found no lower unbroken path for any of 20 curves drawn at random. The effect of strain or of carriers hasn't been checked against measurements.", "geometry_r2SCAN": {"vector_in_the_printed_cells_ang": [0.0, -1.777, 0.0], "its_length_ang": 1.777, "gap_between_the_atomic_planes_ang": 0.625}, "straight_path": {"highest_energy_mJ_per_m2": {"r2SCAN": 3052, "HSE06": 3115, "PBEsol": 2941, "LDA": 3031}, "agreement": "The methods agree on the sign. They span 174, or 6% of their mean size.", "its_share_of_the_vector": 0.5, "steepest_slope_r2SCAN_GPa": 54.65, "curve_r2SCAN": {"share_of_the_vector": [0.1, 0.2, 0.3, 0.4, 0.5, 0.6, 0.7, 0.8, 0.9, 1.0], "energy_mJ_per_m2": [444, 1360, 2251, 2848, 3052, 2838, 2234, 1334, 410, -37.0], "restoring_stress_GPa": [43.92, 54.39, 43.3, 22.96, -0.28, -23.43, -43.78, -54.93, -44.22, 0.0], "expansion_along_the_normal_ang": [0.02, 0.05, 0.09, 0.12, 0.13, 0.12, 0.09, 0.05, 0.02, 0.0], "shortest_distance_across_the_plane_ang": ["C–Si 1.82", "C–Si 1.78", "C–Si 1.76", "C–Si 1.75", "C–Si 1.74", "C–Si 1.74", "C–Si 1.75", "C–Si 1.77", "C–Si 1.81", "C–Si 1.88"]}, "at_the_highest_point_r2SCAN": {"on_the_coarser_mesh_mJ_per_m2": 3044, "nearest_inequivalent_atoms": [{"element": "C", "height_ang": -2.9, "neighbours_ang": "1 Si at 1.876, 3 Si at 1.889", "bader_charge_e": -2.9}, {"element": "Si", "height_ang": -2.26, "neighbours_ang": "1 C at 1.847, 3 C at 1.889", "bader_charge_e": 2.9}, {"element": "C", "height_ang": -0.41, "neighbours_ang": "2 Si at 1.743, 1 Si at 1.847", "bader_charge_e": -2.83}, {"element": "Si", "height_ang": 0.41, "neighbours_ang": "2 C at 1.743, 1 C at 1.867", "bader_charge_e": 2.79}, {"element": "C", "height_ang": 2.28, "neighbours_ang": "1 Si at 1.867, 3 Si at 1.885", "bader_charge_e": -2.93}, {"element": "Si", "height_ang": 2.9, "neighbours_ang": "3 C at 1.885, 1 C at 1.891", "bader_charge_e": 2.89}], "cell_ang": [[3.078, 0.0, 0.0], [1.539, 2.665, 0.0], [0.0, -0.888, 20.285]], "atoms_ang": ["Si 3.078 0.000 0.319", "C 3.078 0.000 2.202", "Si 1.539 0.888 2.843", "C 1.539 0.888 4.729", "Si 3.078 0.000 5.368", "C 3.078 0.000 7.244", "Si 3.078 1.777 7.885", "C 3.078 1.777 9.732", "Si 1.539 1.777 10.550", "C 1.539 1.777 12.417", "Si 1.539 0.000 13.045", "C 1.539 0.000 14.937", "Si 1.539 1.777 15.568", "C 1.539 1.777 17.451", "Si 3.078 0.888 18.082", "C 3.078 0.888 19.975"]}}, "energy_at_the_straight_path's_end_mJ_per_m2": {"r2SCAN": -37.0, "HSE06": -41.4, "PBEsol": -32.2, "LDA": -32.8}, "perfect_crystal_r2SCAN": {"space_group": "P6_3mc (186)", "unstrained_cell_to_which_the_indices_refer": {"a_ang": 3.078, "b_ang": 3.078, "c_ang": 10.076, "alpha": 90.0, "beta": 90.0, "gamma": 120.0}, "bulk_modulus_at_fixed_shape_and_sites_GPa": 227, "unstrained_gap_eV": 2.61, "atoms": [{"element": "Si", "neighbours_ang": "4 C at 1.885", "bader_charge_e": 2.89}, {"element": "C", "neighbours_ang": "4 Si at 1.886", "bader_charge_e": -2.91}, {"element": "Si", "neighbours_ang": "3 C at 1.885, 1 C at 1.895", "bader_charge_e": 2.88}, {"element": "C", "neighbours_ang": "3 Si at 1.884, 1 Si at 1.895", "bader_charge_e": -2.9}]}, "run_times": ["r²SCAN relaxation of the perfect crystal, in the DFT code (8 atoms): 12 s on 8 vCPUs (AMD EPYC).", "a search of paths of slip on the learned potential PET-MAD (16 atoms): 25 s on 16 vCPUs (Intel Xeon).", "r²SCAN single points of the perfect crystal, in the DFT code (16 atoms): 30 s on 8 vCPUs (AMD EPYC).", "r²SCAN relaxations and single points along a slip, in the DFT code, 2 runs (16 atoms): 71 to 359 s each on 16 vCPUs (AMD EPYC).", "HSE06 single points on r²SCAN's structures, in the DFT code (16 atoms): 20 s on one H200.", "PBEsol search for the perfect crystal's volume, in the DFT code (8 atoms): 4 s on 8 vCPUs (AMD EPYC).", "PBEsol single points on r²SCAN's structures, in the DFT code (16 atoms): 33 s on 16 vCPUs (AMD EPYC).", "LDA search for the perfect crystal's volume, in the DFT code (8 atoms): 5 s on 8 vCPUs (AMD EPYC).", "LDA single points on r²SCAN's structures, in the DFT code (16 atoms): 29 s on 16 vCPUs (AMD EPYC)."]}